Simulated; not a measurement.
{"property": "nucleation of a metal on a surface: a small cluster, flat against heaped", "metal": "Ni", "atoms": 3, "substrate": "α-cristobalite SiO₂(101) with 4.9 F per nm²", "series": ["Ni clusters on α-cristobalite SiO₂(101) with 4.9 F per nm², by the number of atoms", "Clusters of 3 atoms on α-cristobalite SiO₂(101) with 4.9 F per nm², by the metal", "Clusters of 3 Ni atoms, by the substrate"], "slab": "The slab was cut from the bulk crystal, with two sheets of tetrahedra. Its lowest layers are held at the bulk's places, and their cut bonds are capped with H. Its top was annealed with the learned potential PET-MAD-S 1.6, and r²SCAN+rVV10 then chose among several forms. Its cell has 104 atoms.", "method": "Plane-wave PAW DFT, with a dipole correction, a 2×2 k-mesh and 0.03 eV of Gaussian smearing, from which the energies are extrapolated to none. r²SCAN+rVV10 (cutoff 570 eV) chose the structures. PBEsol (510 eV) and rev-vdW-DF2 (510 eV) relaxed those again wherever they give a value, with no wider search. All are on r²SCAN+rVV10's lattice. In the DFT code each final energy had a search for lower electronic states with collinear spins, which doesn't try every magnetic order. There is no spin–orbit, zero-point or thermal term, and no vibrations were calculated. The free atom is in each method's lowest state, which needn't be the real atom's.", "search": "The learned potentials PET-MAD-S v1.6.0 and PET-OMat-S v1.0.0 (with D3) and a third one relaxed 434 random, grown and altered starts, some of them as deep as the lone adatom, and any that split or came within 4.3 Å of its periodic image was dropped. r²SCAN+rVV10 at 450 eV on a 1×1 k-mesh shifted off Γ began to relax 27 of their low structures, and went on with 10, of which 3 had the full settings. A potential also chose some of the relaxations' steps, but every structure here ends on DFT's own forces (at most 0.06 eV/Å, or 0.08 in the other relaxed methods).", "definitions": "A cluster is heaped if an atom sits on top of others, or stands over 1.2 Å above one and clearly further from the slab, so an upright one counts. Any other is called flat, and can be tilted, puckered or even three-dimensional. Either may be a saddle. One under which a bond of the slab has parted counts apart, as reacted. Reactions, alloying and defects weren't searched for. But for their difference, the energies are of the lower of flat and heaped, and a positive binding is a gain.", "known_errors": "This method missed our own marks against measurements. In r²SCAN+rVV10, dimers' binding on metals had a median error of 47% (0.09 eV; always guessing the measured median gives 34%), too strong in 6 of 14, with the right sign in 10 of 11 changes over 0.1 eV. Lone atoms' binding, nearly all on metals, had a median error of 26% (0.53 eV; always guessing the measured median gives 15%), too strong in 21 of 26, with the right sign in 48 of 62 changes over 0.1 eV. Whether the flat cluster of six is the lower gave the observed wetting in 50 of 59 pairs, and wrongly said 'wets' in 9 and 'does not wet' in 0, while guessing that metals alone are wetted gets 50. No nitride, silica or passivated face was among these. A search of twice the effort from another seed, on 25 random pairs of this sort, ended over 0.1 eV lower for 8 of 129 structures and as much higher for 1 (by at most 1.2 eV, or 11% of that one's binding against free atoms). It found 6 forms that the first hadn't, and missed 3. With a denser mesh (and a metal one layer thicker) or a wider sheet, the binding per atom of 12 clusters of four against free atoms moved by at most 0.09 eV (2%). Heaped less flat moved by at most 0.11 eV (10% of its mean size), but for one case whose new search missed the lowest heap, by 2.0 eV.", "doubts": ["Some of these results are doubtful; see the notes after them."], "energies_eV": {"heaped less flat, for the whole cluster (positive if flat is lower)": {"r²SCAN+rVV10": -0.12, "PBEsol": -0.12, "rev-vdW-DF2": -0.02}, "binding per atom, against lone adatoms": {"r²SCAN+rVV10": 1.2, "PBEsol": 0.9, "rev-vdW-DF2": 1.03}, "binding of the last atom, against a lone adatom": {"r²SCAN+rVV10": 2.16, "PBEsol": 2.2, "rev-vdW-DF2": 2.18}, "energy per atom over the bulk metal": {"r²SCAN+rVV10": 2.8, "PBEsol": 2.89, "rev-vdW-DF2": 2.73}, "binding per atom, against free atoms": {"r²SCAN+rVV10": 2.05, "PBEsol": 2.57, "rev-vdW-DF2": 2.15}}, "agreement_on_the_sign": {"heaped less flat, for the whole cluster (positive if flat is lower)": "too close to tell, as a value is within 0.05 eV of zero", "binding per atom, against lone adatoms": "all 3 methods agree"}, "reacted_over_the_lowest_intact_in_r²SCAN+rVV10_eV": -0.47, "structures_in_r²SCAN+rVV10": {"surface_cell_ang": [[12.86, 0.0], [-2.05, 12.69]], "flat": {"shape": "planar", "raised_atoms": 0, "distances_between_neighbours_ang": [2.22, 2.23, 2.24], "each_atom's_nearest_in_the_slab_ang": ["F 1.98, Si 2.18", "O 2.06", "O 2.07"], "heights_over_the_clean_slab's_highest_atom_but_H_ang": [0.31, 0.25, -0.14], "largest_move_of_a_slab_atom_but_H_ang": 1.11, "bader_charge_e": 0.33, "atoms'_Hirshfeld_moments_muB": [0.4, 1.0, 0.7], "moment_of_the_cell_muB": 2.0, "highest_filled_and_lowest_empty_level_on_the_mesh_from_the_vacuum_eV": [-4.57, -3.58], "binding_within_the_cluster_lifted_off_and_frozen_eV": 4.49, "binding_of_that_frozen_cluster_to_the_slab_eV": 1.52, "distance_to_its_periodic_image_ang": 10.7, "atoms_from_its_middle_ang": ["Ni 0.69 1.08 0.17", "Ni -1.28 0.03 0.11", "Ni 0.59 -1.10 -0.28"], "nearest_slab_atoms_ang": ["F 2.49 1.43 -0.60", "O -2.47 0.31 -1.55", "O 1.12 -2.70 -1.49", "Si 1.40 0.76 -1.86", "O 2.40 -0.51 -2.29", "F -3.96 -1.14 -0.16", "O -0.02 0.38 -2.76", "Si -1.46 1.05 -2.66", "Si 2.17 -2.05 -2.61", "Si -0.13 -3.76 -1.58", "Si -3.82 -0.60 -1.63", "O -1.47 -2.98 -1.99", "F -0.28 -4.35 -0.14"]}, "heaped": {"shape": "planar", "raised_atoms": 1, "distances_between_neighbours_ang": [2.23, 2.25, 2.26], "each_atom's_nearest_in_the_slab_ang": ["F 1.90", "O 2.20, Si 2.34, F 2.51", "O 2.08, Si 2.29"], "heights_over_the_clean_slab's_highest_atom_but_H_ang": [0.87, -0.32, -0.82], "largest_move_of_a_slab_atom_but_H_ang": 1.78, "bader_charge_e": 0.57, "atoms'_Hirshfeld_moments_muB": [1.1, 0.4, 0.5], "moment_of_the_cell_muB": 2.0, "highest_filled_and_lowest_empty_level_on_the_mesh_from_the_vacuum_eV": [-4.72, -3.33], "binding_within_the_cluster_lifted_off_and_frozen_eV": 4.49, "binding_of_that_frozen_cluster_to_the_slab_eV": 1.65, "distance_to_its_periodic_image_ang": 10.7, "atoms_from_its_middle_ang": ["Ni -0.36 -0.78 0.96", "Ni 1.26 0.17 -0.23", "Ni -0.90 0.60 -0.73"], "nearest_slab_atoms_ang": ["F -0.56 -2.29 -0.17", "O -2.65 0.58 -1.85", "O 2.55 1.18 -1.70", "Si 0.06 -1.27 -1.63", "F 3.73 -0.10 0.10", "O 0.37 2.39 -2.43", "F 0.05 3.09 0.07", "Si 1.36 1.16 -2.86", "O 0.65 -0.25 -2.96", "O -1.36 -1.69 -2.45", "Si 3.97 0.44 -1.38", "Si -2.79 -1.01 -2.35", "Si -3.61 1.90 -1.80", "O 1.09 -2.54 -1.97", "F -3.54 2.43 -0.32", "Si 0.27 3.63 -1.39"]}, "reacted": {"shape": "planar", "distances_between_neighbours_ang": [2.23, 2.24, 2.27], "each_atom's_nearest_in_the_slab_ang": ["F 1.75", "O 2.14, Si 2.24", "Si 2.27, F 2.33"], "heights_over_the_clean_slab's_highest_atom_but_H_ang": [0.42, -0.67, -0.03], "slab_bonds_parted": {"F–Si": 1}, "largest_move_of_a_slab_atom_but_H_ang": 3.05, "bader_charge_e": 0.61, "atoms'_Hirshfeld_moments_muB": [1.1, 0.5, 0.4], "moment_of_the_cell_muB": 2.0, "highest_filled_and_lowest_empty_level_on_the_mesh_from_the_vacuum_eV": [-5.18, -4.1], "distance_to_its_periodic_image_ang": 10.9, "atoms_from_its_middle_ang": ["Ni -0.54 -1.04 0.51", "Ni -0.75 0.90 -0.58", "Ni 1.29 0.14 0.06"], "nearest_slab_atoms_ang": ["F -1.29 -2.63 0.56", "O -2.50 1.05 -1.80", "Si 0.27 -0.68 -1.79", "F 3.60 0.46 0.05", "F 0.12 3.51 0.07", "O -1.18 -1.15 -2.51", "O 0.46 2.82 -2.37", "Si -2.65 -0.52 -2.36", "O 1.14 -2.08 -1.91", "O 2.84 1.86 -1.88", "O 0.96 0.26 -3.00", "Si 4.07 0.96 -1.40", "Si -3.46 2.38 -1.79", "F -3.40 2.93 -0.31", "Si 1.57 1.74 -2.88"]}}, "lone_adatom": {"binding_against_the_free_atom_eV": {"r²SCAN+rVV10": 0.84, "PBEsol": 1.67, "rev-vdW-DF2": 1.11}, "in_r²SCAN+rVV10": {"each_atom's_nearest_in_the_slab_ang": ["O 1.83, O 1.92"], "heights_over_the_clean_slab's_highest_atom_but_H_ang": [-2.13], "largest_move_of_a_slab_atom_but_H_ang": 0.39, "bader_charge_e": 0.14, "atoms'_Hirshfeld_moments_muB": [0.0], "moment_of_the_cell_muB": 0.0, "highest_filled_and_lowest_empty_level_on_the_mesh_from_the_vacuum_eV": [-5.18, -2.57]}}, "free_atom's_unpaired_electrons": {"r²SCAN+rVV10": 2.0, "PBEsol": 2.0, "rev-vdW-DF2": 2.0, "HSE06+D3(BJ)": 2.0}, "bulk_metal_cohesive_energy_eV": {"r²SCAN+rVV10": 4.85, "PBEsol": 5.46, "rev-vdW-DF2": 4.88}, "clean_slab_in_r²SCAN+rVV10": {"band_edges_from_the_vacuum_on_a_2x2_mesh_through_Gamma_eV": [-9.39, -2.32]}, "other_runs": "Those of the lone adatom, the clean slab and the other references are in this pair's record of two atoms, and each smaller cluster's in its own.", "notes_on_the_results": {"doubts": ["The lone adatom lies 2.1 Å below the slab's highest atom but H, and so in the surface or a hollow of it.", "An atom of the heaped cluster lies 0.8 Å below the slab's highest atom but H, and so in the surface or a hollow of it.", "In r²SCAN+rVV10 the lone adatom has sunk into the surface, while 2 of the 3 atoms of the cluster that the energies use lie over 1.5 Å higher. So its bindings against lone adatoms include the cost of bringing those up, and don't say how atoms bind when they meet on top of the surface.", "With 2 and 3 Ni a reacted structure lies lower in r²SCAN+rVV10, so the intact ones that the energies use are only metastable.", "The program questioned the state or energy of the lone adatom in HSE06+D3(BJ) (dispersion_reference_change) and the free atom in rev-vdW-DF2 (unconfirmed_state)."]}, "run_times": ["relaxations with a learned potential, and not DFT, 4 runs (107 atoms): 1 to 15 s each on one shared H100.", "search for a cluster's structures on the learned potential PET-MAD-S v1.6.0 (107 atoms): 432 s on 8 vCPUs (AMD EPYC).", "search for a cluster's structures on the learned potential PET-OMat-S v1.0.0 (107 atoms): 453 s on 8 vCPUs (Intel Xeon).", "r²SCAN+rVV10 points of a first look at a cluster, in the DFT code, 9 runs (107 atoms): 120 to 990 s each on 8 vCPUs (AMD EPYC, Intel Xeon).", "r²SCAN+rVV10 points of a first look at a cluster (first steps chosen on PET-MAD-S v1.6.0, corrected to them), in the DFT code, 10 runs (107 atoms): 152 to 726 s each on 8 vCPUs (AMD EPYC, Intel Xeon).", "r²SCAN+rVV10 points of a first look at a cluster (first steps chosen on PET-OMat-S v1.0.0, corrected to them), in the DFT code, 8 runs (107 atoms): 163 to 528 s each on 8 vCPUs (AMD EPYC, Intel Xeon).", "r²SCAN+rVV10 points that relax a cluster, in the DFT code, 6 runs (107 atoms): 163 to 391 s each on 8 vCPUs (AMD EPYC, AMD EPYC 9755).", "r²SCAN+rVV10 points that relax a cluster (first steps chosen on PET-OMat-S v1.0.0, corrected to them), in the DFT code, 2 runs (107 atoms): 287 to 746 s each on 8 vCPUs (AMD EPYC, Intel Xeon).", "r²SCAN+rVV10 points that relax a cluster (first steps chosen on PET-MAD-S v1.6.0, corrected to them), in the DFT code, 2 runs (107 atoms): 330 to 387 s each on 8 vCPUs (AMD EPYC).", "r²SCAN+rVV10 points that relax a cluster, with the search for lower states, in the DFT code, 3 runs (107 atoms): 366 to 1,152 s each on 16 vCPUs (AMD EPYC, Intel Xeon).", "search for a cluster's structures at the lone adatom's depth, on the learned potential PET-MAD-S v1.6.0 (107 atoms): 149 s on 16 vCPUs (Intel Xeon).", "search for a cluster's structures at the lone adatom's depth, on the learned potential PET-OMat-S v1.0.0 (107 atoms): 147 s on 16 vCPUs (Intel Xeon).", "PBEsol points that relax a cluster, with the search for lower states, in the DFT code, 2 runs (107 atoms): 468 to 729 s each on 16 vCPUs (AMD EPYC 9755, Intel Xeon).", "rev-vdW-DF2 points that relax a cluster, with the search for lower states, in the DFT code, 2 runs (107 atoms): 214 to 722 s each on 16 vCPUs (AMD EPYC, Intel Xeon).", "r²SCAN+rVV10 single points of a cluster lifted off its slab, with the search for lower states, in the DFT code, 2 runs (3 atoms): 453 to 501 s each on 8 vCPUs (AMD EPYC 9755, Intel Xeon)."]}